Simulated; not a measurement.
{"formula": "Mg4B6O12S", "space_group": "I-43m", "property": "lattice thermal conductivity", "of": {"temperature_K": 600}, "method": {"name": "the phonons' Boltzmann equation with three-phonon, four-phonon and isotope scattering, and wave-like tunnelling between branches, on forces from r²SCAN", "program": "The DFT code, phono3py 4.13 and FourPhonon 1.3, with our own scripts for the force constants", "known_error": "In our test of r²SCAN near 300 K on 44 crystals that are bonded in three dimensions, it lay typically 13% above single crystals' measured values and 50% above polycrystals', and one in ten was off by a factor of 2."}, "notes": ["The crystal is taken as perfectly ordered, and any mixing of its elements on one kind of site, as in a solid solution, would usually lower the conductivity, and greatly if their masses differ widely.", "The conductivity is a mean over directions, for the perfect lattice as it is at 0 K, whether or not that survives to this temperature.", "The force constants were fitted to the forces in 48 randomly displaced supercells, with Born charges found by perturbation theory with r²SCAN.", "The strongest bonds set the cubic forces' share, which says little of a loosely held atom.", "The carriers' medians are weighted by the heat that each mode carries, and that of the free path needn't be the product of the other two. These medians follow whichever modes still carry the heat, so more scattering can raise them.", "Branches are counted from the lowest at each wavevector.", "The phonons' mesh has 343 wavevectors, and a listed mode's share of the heat is that of all its equivalent wavevectors together. The modes nearest Γ also stand for the longer waves that the mesh misses, so their shares, and those of the lowest frequencies, depend on the mesh.", "Tunnelling between branches is in the conductivity, and is left out of the shares of the heat and of the medians.", "The grains' walls are taken to scatter every phonon.", "Wavevectors q are in the reciprocal axes of the conventional cell.", "The remaining notes are on the crystal's structure and ground state.", "The gap in r²SCAN is typically 20 to 30% too narrow, by our tests."], "values": {"conductivity_W_per_m_K": 8.5, "isotopically_pure_conductivity_W_per_m_K": 8.6, "conductivity_in_100_nm_grains_W_per_m_K": 5.9, "frequency_below_which_heat_is_carried_in_100_nm_grains_cm-1": {"50%": 123, "90%": 583}, "percent_of_heat_by_the_lowest_three_branches_in_100_nm_grains": 55, "lattice_thermal_diffusivity_mm2_per_s": 2.5, "isochoric_heat_capacity_MJ_per_m3_K": 3.47, "heat_carriers": {"median_free_path_nm": 51, "median_speed_km_per_s": 4.7, "median_lifetime_ps": 7.8, "percent_of_heat_capacity_that_carries_half_the_heat": 0.4}, "frequency_below_which_heat_is_carried_cm-1": {"50%": 86, "90%": 451}, "percent_of_heat_by_frequency_cm-1": {"0 to 100": 56, "100 to 200": 22, "200 to 300": 9, "300 to 400": 3, "400 to 500": 2, "500 to 600": 3, "600 to 700": 3, "over 700": 3}, "percent_of_heat_by_branch": {"1": 28, "2": 22, "3": 20, "4": 1, "5": 4, "6": 1, "7 to 69": 24}, "modes_that_carry_the_most_heat": [{"branch": 1, "at": "q = (1/7, 1/7, 0)", "equivalent_wavevectors": 12, "frequency_cm-1": 43, "speed_km_per_s": 4.8, "lifetime_ps": 41, "percent_of_heat": 14.7}, {"branch": 3, "at": "q = (1/7, 1/7, 0)", "equivalent_wavevectors": 12, "frequency_cm-1": 87, "speed_km_per_s": 9.5, "lifetime_ps": 10, "percent_of_heat": 13.8}, {"branch": 2, "at": "q = (1/7, 1/7, 0)", "equivalent_wavevectors": 12, "frequency_cm-1": 49, "speed_km_per_s": 5.3, "lifetime_ps": 22, "percent_of_heat": 9.3}, {"branch": 1, "at": "q = (2/7, 1/7, 1/7)", "equivalent_wavevectors": 24, "frequency_cm-1": 75, "speed_km_per_s": 4.4, "lifetime_ps": 12, "percent_of_heat": 5.4}, {"branch": 3, "at": "q = (2/7, 0, 0)", "equivalent_wavevectors": 6, "frequency_cm-1": 119, "speed_km_per_s": 9.2, "lifetime_ps": 7.7, "percent_of_heat": 4.1}, {"branch": 2, "at": "q = (2/7, 1/7, 1/7)", "equivalent_wavevectors": 24, "frequency_cm-1": 78, "speed_km_per_s": 4.7, "lifetime_ps": 7.9, "percent_of_heat": 4.0}, {"branch": 1, "at": "q = (2/7, 2/7, 0)", "equivalent_wavevectors": 12, "frequency_cm-1": 83, "speed_km_per_s": 4.2, "lifetime_ps": 11, "percent_of_heat": 2.2}, {"branch": 2, "at": "q = (3/7, 1/7, 0)", "equivalent_wavevectors": 24, "frequency_cm-1": 100, "speed_km_per_s": 4.4, "lifetime_ps": 5.4, "percent_of_heat": 2.1}], "heat_capacity_weighted_anharmonic_linewidth_percent_of_frequency": 2.4, "cubic_forces_at_classical_thermal_displacements_percent_of_harmonic": 16, "four_phonon_percent_of_heat_carrying_phonons_scattering": 8, "tunnelling_percent_of_conductivity": 12}, "structure": {"cell": {"a": 7.682}, "sites": [["Mg", "8c", 0.1803, 0.1803, 0.1803], ["B", "12d", 0.25, 0.5, 0], ["O", "24g", 0.1451, 0.1451, 0.4303], ["S", "2a", 0, 0, 0]], "relaxed_in": "r²SCAN", "starting_structure": "a guess, made by putting other elements into another crystal's structure, and relaxing or resizing it with learned potentials"}, "ground_state": {"method": "r²SCAN", "program": "dft", "energy_above_hull_meV_per_atom": 0, "magnetic_order": "none"}, "notes_on_the_results": {"notes": ["The conductivity would be 8% higher without four-phonon scattering, and unchanged in the relaxation-time approximation.", "Our own correction for the longest sound waves, which phono3py's mesh samples poorly, gives 17% of the conductivity.", "Tunnelling isn't calculated again for the mean values without four-phonon scattering, with one isotope of each element and in grains, but is held at 1.1 W/(m K).", "By the fitted force constants, the lowest optical mode at Γ is 142 cm⁻¹, with 54% of its kinetic energy on O and 39% on Mg; and the lowest mode of the waves that double the cell, at N, is 106 cm⁻¹, with 40% of its kinetic energy on O, 28% on Mg and 24% on S.", "A separate calculation of its harmonic spectrum, by frozen waves, found no imaginary mode at its own wavevectors."]}, "run_times": {"this_property": ["Drawing of randomly displaced supercells: 2 s on 4 vCPUs (Intel Xeon).", "r²SCAN single point, 44 runs: from 8 s (92 atoms, 4 k-points) to 21 s (115 atoms, 9 k-points) on 16 vCPUs (AMD EPYC), summing to 8.6 min.", "r²SCAN single point, 8 runs: from 13 s (69 atoms, 4 k-points) to 17 s (92 atoms, 2 k-points) on 4 vCPUs, summing to 2.0 min.", "r²SCAN DFPT permittivity and Born charges with their ground state (23 atoms, 4×4×4 k-mesh, further k-points of its own for the field's response): 9 s on 16 vCPUs (AMD EPYC).", "phono3py and FourPhonon, phonon Boltzmann transport with three-phonon scattering and randomly sampled four-phonon processes, after a fit of force constants to given forces (23 atoms, 343 three-phonon q-points): 1.9 min on 16 vCPUs (Intel Xeon).", "Together these used 3.0 vCPU-hours."]}}